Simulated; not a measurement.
{"property": "how strain changes a point defect's energies", "host": "monoclinic HfO2", "formula": "HfO2", "defect": "Y on a site of Hf paired with a vacancy of O", "symbol": "Y_Hf–v_O", "method": "Plane-wave PAW DFT, in a supercell of 144 sites with one k-point away from Γ, Gaussian smearing of 0.01 eV and no symmetry, at 0 K and without vibrations, dispersion or spin–orbit coupling. Each charge starts from its own lowest site, structure and spin, which a search of many sites, rebonded shapes and random moves had found in r²SCAN and HSE06, without strain and with an older build. HSE06 relaxed the atoms to 0.005 eV/Å without strain, and to 0.01 at each strain of the series. DD-r²SCAN and r²SCAN each moved the atoms again, without strain. Each method has its own lattice and elastic constants, and its cutoff's middle is 510 eV in HSE06, 570 eV in DD-r²SCAN and 570 eV in r²SCAN. DD-r²SCAN is a dielectric-dependent global hybrid on r²SCAN, whose 22.0% of exact exchange is the inverse of r²SCAN's optical permittivity. Each relaxed cell was searched for lower electronic states, with an open shell's net spin held. A strained one starts from the unstrained structure and magnetic order, so another form may come lower under strain. Dipoles come from the stress less the perfect supercell's, averaged over the defect's own symmetry. Charged formation energies have Kumagai and Oba's correction, with r²SCAN's static permittivity and its slope in the strain. Their dipoles take the band edge's own slope, in place of the program's estimated offset.", "known_error": "Against measurements, and as a share of their mean size, HSE06 missed the volumes of 12 dopants in Si, Ge, GaAs and diamond by 20% on average, the pressure shifts of 16 levels in Si, Ge, GaAs and InP by 19%, and the traceless dipoles of 6 defects in Si and diamond by 26%, with every clear sign right. Most of those levels' shifts are largely the band's own. No other host was checked, and so no oxide or nitride.", "definitions": "Strain and stress are positive in tension. The conventional cell's a lies along x and its b in the plane of x and y, and tensors are listed as xx, yy, zz, yz, xz and xy. The elastic dipole is minus the formation energy's slope in the strain, with the atoms' chemical potentials fixed. The relaxation volume is that energy's slope in the pressure, where 1 Å³ is 6.24 meV/GPa. It's the crystal's change of volume at a fixed number of sites. An atom's listed neighbours are only its nearest, and may leave out bonds that are over about a tenth longer. So these volumes and the series leave out the new site that a vacancy's atom may take elsewhere, which its formation volume and enthalpy would include. A charged defect's values depend on where its electrons go, and have the Fermi level tied to the valence band's top unless they name the conduction band. Where a strain splits either edge, dipoles and slopes take its mean, while the series takes the highest valence state and the lowest conduction one. Under biaxial strain the crystal is a film on the named plane with a free face, and under uniaxial stress a bar along the named direction with free sides, both by linear elasticity. The values hold only for the printed form and its copies under the host's symmetry. Any form on an unlike site or along an unlike bond wasn't strained, though it can lie close in energy and have slopes of the other sign.", "notes": ["By the search it can also take the charge -2, at which it wasn't strained.", "All the methods share a supercell and k-point that needn't have the host's symmetry. Where an unpaired electron has nearly equal orbitals to choose from, that can pick one or turn the dipole."], "host_crystal": {"space_group": "P2_1/c", "a_b_c_Å": {"HSE06": [5.127, 5.174, 5.302], "DD-r²SCAN": [5.102, 5.164, 5.274], "r²SCAN": [5.113, 5.182, 5.295]}, "β_in_HSE06_degrees": 99.6, "volume_per_atom_Å3": {"HSE06": 11.56, "DD-r²SCAN": 11.42, "r²SCAN": 11.53}, "bulk_modulus_GPa": {"HSE06": 209, "DD-r²SCAN": 202, "r²SCAN": 195}, "elastic_constants_in_HSE06_GPa": {"C11": 358, "C12": 180, "C13": 107, "C15": 45, "C22": 421, "C23": 174, "C25": -9, "C33": 305, "C35": 2, "C44": 97, "C46": -11, "C55": 101, "C66": 141}, "band_gap_eV": {"HSE06": 5.72, "DD-r²SCAN": 6.59, "r²SCAN": 4.59}, "gap_under_pressure_meV_per_GPa": {"HSE06": 0.4, "DD-r²SCAN": 7.8, "r²SCAN": 5.4}, "dipole_to_add_per_unit_charge_for_the_conduction_band_in_HSE06_eV": [0.9, 1.7, -2.1, 0.0, -2.7, 0.0]}, "states": [{"charge": 1, "net_spin_μB": 0, "structure_in_HSE06": {"point_group_within_0.1_Å": "1", "in_words": "One Y has 6 O at 2.15 to 2.30 Å, and lies on a site of Hf, which in the perfect crystal has 7 neighbours at a mean 2.15 Å. A site of O, which in the perfect crystal has 3 neighbours at a mean 2.08 Å, is empty, with 1 Y at 2.15 Å and 2 Hf at 2.27 to 2.33 Å from its middle. The host's other largest moves are O by 0.40 Å and O by 0.34 Å.", "nearest_atoms_Å": ["Y -0.92 0.54 -0.16", "O 0.45 2.02 -0.91", "O 2.85 -0.97 0.95", "O -1.56 -1.00 -1.59", "O -2.44 1.70 0.91", "O 0.00 1.17 1.77", "O -1.99 1.63 -1.81", "Hf 2.21 -2.22 -0.65", "O -1.96 -1.07 1.11", "Hf 1.69 0.22 2.23", "O 1.23 -1.18 -2.18"]}, "Bader_charges_and_volumes_in_HSE06": "Y +2.24 e and 12.7 Å³; the perfect host's Hf +2.77 e and 9.8 Å³; the perfect host's O -1.39 e and 12.5 Å³", "elastic_dipole_eV": {"HSE06": [5.2, 8.1, 7.6, 0.1, 1.4, -0.4], "DD-r²SCAN": [5.3, 8.6, 7.3, 0.0, 1.6, -0.1], "r²SCAN": [5.3, 8.5, 7.1, 0.0, 1.5, -0.1]}, "relaxation_volume_Å3": {"HSE06": 4.9, "DD-r²SCAN": 4.9, "r²SCAN": 5.0}, "relaxation_volume_with_the_Fermi_level_at_the_conduction_band_Å3": {"HSE06": 5.0, "DD-r²SCAN": 6.1, "r²SCAN": 5.9}, "slopes_of_the_formation_energy": {"meV_per_%_of_biaxial_strain": {"(0 0 1)": {"HSE06": -58, "DD-r²SCAN": -65, "r²SCAN": -66}}, "meV_per_%_of_strain_under_uniaxial_stress": {"[1 0 0]": {"HSE06": -4, "DD-r²SCAN": -5, "r²SCAN": -6}}}}, {"charge": 0, "net_spin_μB": 1, "structure_in_HSE06": {"point_group_within_0.04_Å": "1", "in_words": "One Y has 6 O at 2.14 to 2.29 Å, and lies on a site of Hf, which in the perfect crystal has 7 neighbours at a mean 2.15 Å. A site of O, which in the perfect crystal has 3 neighbours at a mean 2.08 Å, is empty, with 1 Y at 2.07 Å and 2 Hf at 2.14 to 2.23 Å from its middle. The largest moments, in μB, are 0.31 on Hf, 0.24 on Hf and 0.18 on Y.", "nearest_atoms_Å": ["Y -0.59 -0.78 0.35", "Hf 2.39 1.89 -0.07", "O 1.27 -1.79 0.65", "O -1.31 -2.28 -1.13", "Hf -0.17 1.48 -2.33", "O 0.25 0.04 2.25", "O -1.65 0.37 -1.32", "O -1.74 -2.32 1.58", "O -2.23 0.43 1.39"]}, "Bader_charges_and_volumes_in_HSE06": "Y +2.19 e and 12.8 Å³", "elastic_dipole_eV": {"HSE06": [6.5, 4.6, 5.2, 0.5, 2.0, 0.5], "DD-r²SCAN": [7.0, 5.0, 5.9, 0.5, 2.1, 0.3], "r²SCAN": [6.9, 4.9, 5.7, 0.5, 2.1, 0.3]}, "relaxation_volume_Å3": {"HSE06": 4.1, "DD-r²SCAN": 4.6, "r²SCAN": 4.7}, "slopes_of_the_formation_energy": {"meV_per_%_of_biaxial_strain": {"(0 0 1)": {"HSE06": -56, "DD-r²SCAN": -58, "r²SCAN": -56}}, "meV_per_%_of_strain_under_uniaxial_stress": {"[1 0 0]": {"HSE06": -31, "DD-r²SCAN": -35, "r²SCAN": -34}}}}, {"charge": -1, "net_spin_μB": 0, "structure_in_HSE06": {"point_group_within_0.1_Å": "1", "in_words": "One Y has 6 O at 2.16 to 2.39 Å, and lies on a site of Hf, which in the perfect crystal has 7 neighbours at a mean 2.15 Å. A site of O, which in the perfect crystal has 3 neighbours at a mean 2.08 Å, is empty, with 1 Hf at 1.95 Å, 1 Y at 1.95 Å and 1 Hf at 2.15 Å from its middle.", "nearest_atoms_Å": ["Y -0.83 0.50 -0.15", "Hf 1.96 -1.94 -0.50", "Hf 1.57 0.14 2.07", "O 0.33 2.15 -0.90", "O -1.64 -0.97 -1.62", "O -0.10 1.24 1.83", "O -2.07 -1.04 1.09", "O -2.52 1.72 0.90", "O -2.06 1.66 -1.83"]}, "Bader_charges_and_volumes_in_HSE06": "Y +2.14 e and 12.8 Å³", "elastic_dipole_eV": {"HSE06": [8.7, 5.6, 3.3, -1.0, 1.3, 3.2], "DD-r²SCAN": [9.7, 5.9, 4.8, -1.1, 1.3, 3.4], "r²SCAN": [9.1, 5.9, 4.3, -1.0, 1.4, 3.3]}, "relaxation_volume_Å3": {"HSE06": 4.3, "DD-r²SCAN": 5.2, "r²SCAN": 5.0}, "relaxation_volume_with_the_Fermi_level_at_the_conduction_band_Å3": {"HSE06": 4.2, "DD-r²SCAN": 4.0, "r²SCAN": 4.1}, "slopes_of_the_formation_energy": {"meV_per_%_of_biaxial_strain": {"(0 0 1)": {"HSE06": -108, "DD-r²SCAN": -107, "r²SCAN": -104}}, "meV_per_%_of_strain_under_uniaxial_stress": {"[1 0 0]": {"HSE06": -56, "DD-r²SCAN": -63, "r²SCAN": -57}}}}], "levels": [{"transition": "(+1/0)", "notes": ["These charges' lowest forms are different centres, on unlike sites, along unlike axes or with their parts exchanged. So this level and its shifts hold only if the defect can move from one to the other."], "above_the_valence_band_eV": {"HSE06": 3.89, "DD-r²SCAN": 4.28, "r²SCAN": 3.08}, "growth_of_its_distance_from_the_valence_band_meV_per_GPa": {"HSE06": -5, "DD-r²SCAN": -2, "r²SCAN": -2}, "growth_of_its_distance_from_the_conduction_band_meV_per_GPa": {"HSE06": 6, "DD-r²SCAN": 9, "r²SCAN": 8}}, {"transition": "(0/-1)", "notes": ["These charges' lowest forms are different centres, on unlike sites, along unlike axes or with their parts exchanged. So this level and its shifts hold only if the defect can move from one to the other."], "above_the_valence_band_eV": {"HSE06": 4.52, "DD-r²SCAN": 5.04, "r²SCAN": 3.77}, "growth_of_its_distance_from_the_valence_band_meV_per_GPa": {"HSE06": 1, "DD-r²SCAN": 4, "r²SCAN": 2}, "growth_of_its_distance_from_the_conduction_band_meV_per_GPa": {"HSE06": -1, "DD-r²SCAN": 4, "r²SCAN": 3}}], "agreement_of_the_methods": "Each of the defect's volumes and slopes has 3 methods. Of the 12 that aren't close to zero, they agree on every sign, and their range is a median 12% of the largest size. They agree on the order of the charges' volumes.", "series_in_HSE06": {"hydrostatic_pressure": {"volume_change_%": [-1.5, 0.0, 1.5], "pressure_GPa": [3.05, 0.0, -3.16], "band_gap_eV": [5.732, 5.718, 5.723], "charge_+1": {"change_in_formation_energy_meV": [90, 0, -103], "the_same_at_the_conduction_band_meV": [104, 0, -99], "mean_distance_from_Y_to_its_6_nearest_O_Å": [2.211, 2.221, 2.231], "mean_distance_from_an_empty_site_of_O_to_its_neighbours_Å": [2.235, 2.25, 2.267]}, "charge_0": {"change_in_formation_energy_meV": [79, 0, -80], "mean_distance_from_Y_to_its_6_nearest_O_Å": [2.234, 2.243, 2.253], "mean_distance_from_an_empty_site_of_O_to_its_neighbours_Å": [2.135, 2.148, 2.164]}, "charge_-1": {"change_in_formation_energy_meV": [90, 0, -79], "mean_distance_from_Y_to_its_6_nearest_O_Å": [2.269, 2.279, 2.289], "mean_distance_from_an_empty_site_of_O_to_its_neighbours_Å": [2.007, 2.015, 2.026]}, "(+1/0)_between_different_centres_above_the_valence_band_eV": [3.877, 3.888, 3.911], "(0/-1)_between_different_centres_above_the_valence_band_eV": [4.533, 4.521, 4.522]}, "biaxial_strain_on_(0 0 1)": {"strain_%": [-2.0, -1.0, 0.0, 1.0, 2.0], "stress_GPa": [-8.91, -4.41, 0.0, 4.24, 8.28], "volume_change_per_unit_strain": 1.08, "band_gap_eV": [5.882, 5.782, 5.718, 5.67, 5.63], "rise_of_the_valence_top_beyond_its_mean_slope_meV": [-37, -8, 0, -7, -28], "charge_+1": {"change_in_formation_energy_meV": [52, 43, 0, -70, -163], "the_same_at_the_conduction_band_meV": [216, 107, 0, -118, -251], "mean_distance_from_Y_to_its_6_nearest_O_Å": [2.208, 2.214, 2.221, 2.228, 2.235], "mean_distance_from_an_empty_site_of_O_to_its_neighbours_Å": [2.219, 2.234, 2.25, 2.266, 2.281]}, "charge_0": {"change_in_formation_energy_meV": [85, 50, 0, -62, -136], "mean_distance_from_Y_to_its_6_nearest_O_Å": [2.233, 2.238, 2.243, 2.25, 2.256], "mean_distance_from_an_empty_site_of_O_to_its_neighbours_Å": [2.111, 2.129, 2.148, 2.167, 2.186]}, "charge_-1": {"change_in_formation_energy_meV": [224, 110, 0, -108, -214], "mean_distance_from_Y_to_its_6_nearest_O_Å": [2.269, 2.273, 2.279, 2.285, 2.291], "mean_distance_from_an_empty_site_of_O_to_its_neighbours_Å": [1.985, 2.0, 2.015, 2.03, 2.044]}, "(+1/0)_between_different_centres_above_the_valence_band_eV": [3.921, 3.895, 3.888, 3.896, 3.915], "(0/-1)_between_different_centres_above_the_valence_band_eV": [4.661, 4.581, 4.521, 4.476, 4.443]}, "uniaxial_stress_along_[1 0 0]": {"strain_%": [-1.0, 0.0, 1.0], "stress_GPa": [-2.48, 0.0, 2.59], "volume_change_per_unit_strain": 0.49, "band_gap_eV": [5.737, 5.718, 5.7], "charge_+1": {"change_in_formation_energy_meV": [1, 0, -8], "the_same_at_the_conduction_band_meV": [20, 0, -26], "mean_distance_from_Y_to_its_6_nearest_O_Å": [2.219, 2.221, 2.223], "mean_distance_from_an_empty_site_of_O_to_its_neighbours_Å": [2.247, 2.25, 2.254]}, "charge_0": {"change_in_formation_energy_meV": [29, 0, -33], "mean_distance_from_Y_to_its_6_nearest_O_Å": [2.241, 2.243, 2.246], "mean_distance_from_an_empty_site_of_O_to_its_neighbours_Å": [2.144, 2.148, 2.153]}, "charge_-1": {"change_in_formation_energy_meV": [54, 0, -58], "mean_distance_from_Y_to_its_6_nearest_O_Å": [2.278, 2.279, 2.28], "mean_distance_from_an_empty_site_of_O_to_its_neighbours_Å": [2.015, 2.015, 2.016]}, "(+1/0)_between_different_centres_above_the_valence_band_eV": [3.915, 3.888, 3.863], "(0/-1)_between_different_centres_above_the_valence_band_eV": [4.547, 4.521, 4.497]}}, "run_times": ["HSE06 relaxation and search for lower states of the perfect supercell, in the DFT code (144 atoms): 42 s on one H200.", "HSE06 relaxation and search for lower states, in the DFT code, 3 runs (143 atoms): 42 to 46 s each on one H100.", "HSE06 relaxations and searches for lower states under strain of the perfect supercell, in the DFT code, 2 runs (144 atoms): 76 to 92 s each on one H200.", "HSE06 relaxations and searches for lower states under strain of the perfect supercell, in the DFT code (144 atoms): 138 s on one H100.", "HSE06 relaxations and searches for lower states under strain, in the DFT code, 3 runs (143 atoms): 225 to 312 s each on one H100.", "DD-r²SCAN relaxation and search for lower states of the perfect supercell, in the DFT code (144 atoms): 56 s on one H200.", "DD-r²SCAN relaxation and search for lower states, in the DFT code, 3 runs (143 atoms): 56 to 68 s each on one H100.", "r²SCAN relaxation and search for lower states of the perfect supercell, in the DFT code (144 atoms): 178 s on 16 vCPUs (AMD EPYC).", "r²SCAN relaxation and search for lower states, in the DFT code, 3 runs (143 atoms): 138 to 1,342 s each on 16 vCPUs (Intel Xeon)."]}